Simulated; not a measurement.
{"series": "Paramagnetic pairs with Ga on a site of Mg in rock-salt MgO, at the charge 0", "what_changes": "its partner (a small v is a vacancy)", "about": "These values are gathered from the members' own records, and the series may have further members that aren't given here. A pair of members is compared in the methods that have both. The methods disagree on it if two put it in opposite orders, each by more than any stated margin, and it's otherwise too close to tell if one is within that margin. Signs are counted likewise. A percentage is null where the mean size is within the margin. Agreement between methods doesn't show that they're right.", "quantities": [{"quantity": "the principal hyperfine coupling of ²⁵Mg, for the shell and along the axis where it's largest in HSE06, in MHz", "methods_and_checks": ["These are calculated by DFT in VASP, in HSE06, a dielectric-dependent PBE0, r²SCAN and PBEsol, all at HSE06's static structure, with no spin–orbit coupling. Even in the hybrids, a small isotropic part can be off by tens of per cent or more for that reason, as each record's tests on radicals show. Each cell has one k-point. For the same spin density a coupling goes as 1/S. Against measured couplings, HSE06's median error in size was 7% for nuclei other than transition-metal guests' own, which passed our check, and 39% for those, which missed it: d³ and d⁵ ions were too small, and the d⁷ and d⁸ ions of Co, Ni and Cu too large."], "members": [{"member": "Ti_Mg, S = 1/2", "note": "the PAW file's error in its metal's a is large; never the lowest charge", "HSE06": 0.96, "DD-PBE0": 0.98, "r²SCAN": 0.87, "PBEsol": 0.66}, {"member": "v_Mg, S = 1/2", "HSE06": 6.36, "DD-PBE0": 5.99, "r²SCAN": 4.92, "PBEsol": 3.19}, {"member": "v_O, S = 1/2", "HSE06": -48.0, "DD-PBE0": -48.2, "r²SCAN": -49.6, "PBEsol": -45.0}], "agreement": {"margin": 1.0, "all methods": {"on_each_member's_sign": {"agree": 2, "disagree": 0, "too_close_to_tell": 1}, "on_each_pair's_order": {"agree": 3, "disagree": 0}}, "DD-PBE0 against HSE06": {"on_each_member's_sign": {"agree": 2, "disagree": 0, "too_close_to_tell": 1}, "on_each_pair's_order": {"agree": 3, "disagree": 0}, "mean_difference": -0.183, "mean_absolute_difference_as_percent_of_the_mean_size": 1.1, "mean_absolute_difference_in_changes_between_members_as_percent_of_their_mean_size": 0.7}, "r²SCAN against HSE06": {"on_each_member's_sign": {"agree": 2, "disagree": 0, "too_close_to_tell": 1}, "on_each_pair's_order": {"agree": 3, "disagree": 0}, "mean_difference": -1.04, "mean_absolute_difference_as_percent_of_the_mean_size": 5.7, "mean_absolute_difference_in_changes_between_members_as_percent_of_their_mean_size": 2.8}, "PBEsol against HSE06": {"on_each_member's_sign": {"agree": 2, "disagree": 0, "too_close_to_tell": 1}, "on_each_pair's_order": {"agree": 3, "disagree": 0}, "mean_difference": -0.157, "mean_absolute_difference_as_percent_of_the_mean_size": 11.7, "mean_absolute_difference_in_changes_between_members_as_percent_of_their_mean_size": 11.4}}}, {"quantity": "the principal hyperfine coupling of ¹⁷O, for the shell and along the axis where it's largest in HSE06, in MHz", "methods_and_checks": ["These are calculated by DFT in VASP, in HSE06, a dielectric-dependent PBE0, r²SCAN and PBEsol, all at HSE06's static structure, with no spin–orbit coupling. Even in the hybrids, a small isotropic part can be off by tens of per cent or more for that reason, as each record's tests on radicals show. Each cell has one k-point. For the same spin density a coupling goes as 1/S. Against measured couplings, HSE06's median error in size was 7% for nuclei other than transition-metal guests' own, which passed our check, and 39% for those, which missed it: d³ and d⁵ ions were too small, and the d⁷ and d⁸ ions of Co, Ni and Cu too large."], "members": [{"member": "Ti_Mg, S = 1/2", "note": "the PAW file's error in its metal's a is large; never the lowest charge", "HSE06": 24.4, "DD-PBE0": 26.7, "r²SCAN": 22.2, "PBEsol": 15.5}, {"member": "v_Mg, S = 1/2", "HSE06": -278.0, "DD-PBE0": -302.0, "r²SCAN": -257.0, "PBEsol": -158.0}, {"member": "v_O, S = 1/2", "HSE06": -75.6, "DD-PBE0": -76.3, "r²SCAN": -73.0, "PBEsol": -75.3}], "agreement": {"margin": 1.0, "all methods": {"on_each_member's_sign": {"agree": 3, "disagree": 0}, "on_each_pair's_order": {"agree": 3, "disagree": 0}}, "DD-PBE0 against HSE06": {"on_each_member's_sign": {"agree": 3, "disagree": 0}, "on_each_pair's_order": {"agree": 3, "disagree": 0}, "mean_difference": -7.47, "mean_absolute_difference_as_percent_of_the_mean_size": 7.1, "mean_absolute_difference_in_changes_between_members_as_percent_of_their_mean_size": 8.7}, "r²SCAN against HSE06": {"on_each_member's_sign": {"agree": 3, "disagree": 0}, "on_each_pair's_order": {"agree": 3, "disagree": 0}, "mean_difference": 7.13, "mean_absolute_difference_as_percent_of_the_mean_size": 6.8, "mean_absolute_difference_in_changes_between_members_as_percent_of_their_mean_size": 7.7}, "PBEsol against HSE06": {"on_each_member's_sign": {"agree": 3, "disagree": 0}, "on_each_pair's_order": {"agree": 3, "disagree": 0}, "mean_difference": 37.1, "mean_absolute_difference_as_percent_of_the_mean_size": 34.2, "mean_absolute_difference_in_changes_between_members_as_percent_of_their_mean_size": 42.6}}}]}